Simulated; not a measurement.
{"material": "Cc Cu₂SiS₃(010) on I-42d SiO₂(100)", "family": "junctions of semiconductors and insulators", "design": {"substrate": "SiO2 I-42d", "film": "Cu2SiS3", "fit": 1}, "method": "One abrupt interface between two stoichiometric slabs in vacuum, at 0 K, with the film strained to the substrate. Indices are on the axes of each space group's standard setting. Each crystal was relaxed beforehand in r²SCAN+rVV10 in VASP. The learned potential PET-MAD ranked its faces and endings, and with D3 chose the arrangement, and but for magnetic metals and some other magnets set the film's thinning and inner displacements and each slab's far face, which DFT holds as they are. r²SCAN+rVV10 in our DFT code (PAW, 480 eV, dipole correction) relaxed up to 6 Å on each side of the interface, and the same atoms of each slab alone, for up to three pairs of endings. The values are those of the pair with the highest work of separation less the cost of its two cuts, which is the potential's less what the bare slabs gain in DFT. That pair's bare substrate is then looked up in a table, made once beforehand, of the slabs that this library's calculations relaxed for the same cut of that face. The lowest in the same cell and on the same k-mesh is taken, unless one on another mesh, or in a smaller cell that tiles this one, is clearly lower. Any with more paired anions is passed over. The table's slab is run as it stands, in this cell and on this k-mesh, and here it's 1.08 J/m² lower than the search's own. So the work of separation, the substrate's bare levels and the dipole are that slab's. The bare film is the search's own, and may not be its lowest. The field that carries the joined cell's band edges to the interface is still fitted with the search's own slab. Band edges are those of the unstrained bulk crystals in HSE06, plus any spin–orbit shift, lined up by the atoms' potentials in each slab's middle, and followed to the interface along any field there. The spin–orbit shifts of Cu₂SiS₃ are from r²SCAN in VASP.", "check_against_measurements": {"summary": "The valence offsets were compared with published measurements on 103 pairs, whatever face was measured, and the conduction offsets on 40, many of them derived from measured gaps. They were 0.91 and 0.93 eV off (root mean square). Half of the valence offsets were within 0.38 eV, but 19 missed by over 1 eV, and the worst by 3.9 eV. Sorted afterwards, those with a face that is said to be made neutral by a partly filled plane, or with a warning of a field, did no better than predicting no change, and those with a gap of over 6 eV were about 1.2 eV off. The work and the dipole are unchecked. About a fifth of the library was added after this comparison: most of its magnets, ordered alloys and semimetals, every crystal of over 24 atoms, and those with Pr, Nd or a noble gas.", "properties": {"valence offset": {"bar": "missed, with a mean error in a change of 0.92 eV, against a bar of 0.35 and 1.76 for predicting no change", "least_change_taken_as_resolved": "0.95 eV"}, "conduction offset": {"bar": "missed, with a mean error in a change of 0.70 eV, against a bar of 0.35 and 1.42 for predicting no change", "least_change_taken_as_resolved": "0.95 eV"}}}, "known_limit": "Our DFT code often warns that a k-mesh, which is shifted off Γ, lacks the crystal's symmetry. For 107 bulk crystals with that warning, the HSE06 gaps were within 0.1 eV of VASP's. Its effect on the slabs is untested.", "warnings": ["Nothing tests how far the two crystals would react in time, or whether this interface could be grown. Other faces, endings or oxygen contents can give very different values."], "caution": "Some of these results are doubtful; see the notes after them.", "substrate": {"formula": "SiO2", "space_group": "I-42d", "lattice_lengths_A": [4.886, 4.886, 7.298], "face": "(100)", "cells_in_the_ending": 1, "outer_planes_before_relaxing": "O, O at 0.7 Å, Si₂ at 1.2 Å, O at 1.7 Å (the cut goes through a plane of O₂, and leaves it partly filled, with O)", "on_the_relaxed_bare_face": "each element's outermost atom lies at a depth of 0.0 Å for O and 1.0 Å for Si", "hse06_gap_eV": 7.83, "r2scan_rvv10_gap_without_spin_orbit_coupling_eV": 6.53, "spin_orbit_coupling_included": false, "bare_ionisation_energy_eV": 9.79, "bare_electron_affinity_eV": 1.96}, "film": {"formula": "Cu2SiS3", "space_group": "Cc", "lattice_lengths_A": [6.284, 11.067, 6.266], "face": "(010)", "cells_in_the_ending": 1, "outer_planes_before_relaxing": "CuSiS₂, Cu₂S₂ at 1.9 Å", "on_the_relaxed_bare_face": "each element's outermost atom lies at a depth of 0.0 Å for S, 0.9 Å for Si and 0.9 Å for Cu", "note": "The lattice lengths are the unstrained crystal's, and the bare levels the strained film's.", "hse06_gap_eV": 2.51, "r2scan_rvv10_gap_without_spin_orbit_coupling_eV": 1.66, "spin_orbit_coupling_included": true, "bare_ionisation_energy_eV": 6.08, "bare_electron_affinity_eV": 3.57}, "fit": "2 cells of Cu₂SiS₃(010) on 2 of SiO₂(100), with [101] along [001], in 71.3 Å² and 192 atoms; the film is strained by −0.7% and −4.0% in the plane and +2.2% along its normal", "values": {"valence_offset_eV": 4.53, "conduction_offset_eV": -0.79, "work_of_separation_J_per_m2": 0.86, "shortest_distance_across_A": 1.62, "interface_dipole_eV": 0.83, "alignment": "straddling (type I), with the lower conduction edge in Cu₂SiS₃ and the higher valence edge in Cu₂SiS₃"}, "standard_errors": {}, "definitions": {"valence_offset_eV": "The film's valence edge less the substrate's.", "conduction_offset_eV": "The film's conduction edge less the substrate's.", "work_of_separation_J_per_m2": "The energy to part the interface into two relaxed slabs, with the film still strained.", "shortest_distance_across_A": "The shortest distance between an atom of the substrate and one of the film.", "interface_dipole_eV": "How far joining raises the film's levels against the substrate's, from where a common vacuum level puts them."}, "search": ["the learned potential PET-MAD, with D3's dispersion, relaxed 32 placings, and has a work of separation of 1.98 J/m² for this one, against its own bare slabs", "SiO₂ ends, before relaxing and in one cell of its face, in O, O at 0.7 Å, Si₂ at 1.2 Å, O at 1.7 Å (the cut goes through a plane of O₂, and leaves it partly filled, with O)", "Cu₂SiS₃ ends, before relaxing and in one cell of its face, in CuSiS₂, Cu₂S₂ at 1.9 Å"], "other_endings": [], "bonding": "shortest distance across 1.62 Å (Si–O, the film's atom first); contacts within 1.17 times their covalent radii and 0.7 Å of both atoms' shortest: Si–O 2.8 per nm² at 1.62–1.65 Å, S–Si 2.8 per nm² at 2.17–2.19 Å", "structure": {"cell_A": [[0.0, 7.298, 0.0], [-9.771, 0.0, 0.0], [0.0, 0.0, 56.0]], "symbols": "O O Si Si O O O O Si Si O O O O Si Si O O O O Si Si O O O O Si Si O O O O Si Si O O O O Si Si O O O O Si Si O O O O Si Si O O O O Si Si O O O O Si Si O O O O Si Si O O O O Si Si O O O O Si Si O O O O Si Si O O O O Si Si O O S S Si Cu S Cu Cu S Cu Si S S S S Si Cu S Cu Cu S Cu Si S S S S Si Cu S Cu Cu S Cu Si S S S S Si Cu S Cu Cu S Cu Si S S S S Si Cu S Cu Cu S Cu Si S S S S Si Cu S Cu Cu S Cu Si S S S S Si Cu S Cu Cu S Cu Si S S S S Si Cu S Cu Cu S Cu Si S S", "substrate_atoms": 96, "positions_from_the_learned_potential_A": [[-0.8, 0.76, 7.11], [-3.82, 2.74, 7.78], [-5.05, 1.63, 8.16], [-2.72, 3.28, 8.74], [-1.26, 2.75, 8.89], [-3.02, 4.59, 9.56], [-4.34, 1.02, 9.54], [-1.14, 6.36, 10.22], [-2.4, 5.53, 10.77], [-9.73, 0.05, 10.73], [-3.59, 6.47, 11.26], [-0.53, 0.91, 11.97], [-1.92, 4.55, 11.96], [-3.66, 2.74, 12.67], [-0.0, 1.82, 13.19], [-2.44, 3.65, 13.19], [-1.22, 2.74, 13.72], [-2.97, 4.56, 14.42], [-4.36, 0.91, 14.42], [-1.22, 6.39, 15.11], [-2.44, 5.47, 15.64], [-4.89, 0.0, 15.64], [-3.66, 6.39, 16.16], [-0.53, 0.91, 16.86], [-1.92, 4.56, 16.86], [-3.66, 2.74, 17.55], [-0.0, 1.82, 18.08], [-2.44, 3.65, 18.08], [-1.22, 2.74, 18.61], [-2.97, 4.56, 19.3], [-4.36, 0.91, 19.3], [-1.22, 6.39, 20.0], [-2.44, 5.47, 20.52], [-4.89, 0.0, 20.52], [-3.67, 6.37, 21.05], [-0.45, 0.98, 21.72], [-1.91, 4.56, 21.69], [-3.28, 2.42, 22.51], [-9.71, 1.78, 23.03], [-2.25, 3.6, 22.91], [-0.81, 3.08, 23.36], [-2.85, 4.46, 24.13], [-4.19, 0.9, 24.42], [-0.72, 5.69, 25.3], [-2.17, 4.97, 25.5], [-4.44, 7.01, 25.47], [-3.13, 6.21, 25.95], [-2.09, 3.63, 26.45], [-5.68, 0.76, 7.11], [-8.7, 2.74, 7.78], [-0.17, 1.63, 8.16], [-7.6, 3.28, 8.74], [-6.15, 2.75, 8.89], [-7.91, 4.59, 9.56], [-9.23, 1.02, 9.54], [-6.03, 6.36, 10.22], [-7.28, 5.53, 10.77], [-4.84, 0.05, 10.73], [-8.48, 6.47, 11.26], [-5.41, 0.91, 11.97], [-6.8, 4.55, 11.96], [-8.55, 2.74, 12.67], [-4.89, 1.82, 13.19], [-7.33, 3.65, 13.19], [-6.11, 2.74, 13.72], [-7.86, 4.56, 14.42], [-9.24, 0.91, 14.42], [-6.11, 6.39, 15.11], [-7.33, 5.47, 15.64], [0.0, 0.0, 15.64], [-8.55, 6.39, 16.16], [-5.41, 0.91, 16.86], [-6.8, 4.56, 16.86], [-8.55, 2.74, 17.55], [-4.89, 1.82, 18.08], [-7.33, 3.65, 18.08], [-6.11, 2.74, 18.61], [-7.86, 4.56, 19.3], [-9.24, 0.91, 19.3], [-6.11, 6.39, 20.0], [-7.33, 5.47, 20.52], [0.0, 0.0, 20.52], [-8.54, 6.39, 21.07], [-5.28, 0.84, 21.87], [-6.92, 4.46, 21.74], [-8.18, 2.28, 22.85], [-4.63, 1.72, 23.05], [-7.12, 3.49, 23.03], [-5.71, 2.83, 23.46], [-7.58, 4.39, 24.3], [-0.35, 0.84, 24.28], [-5.58, 6.07, 24.81], [-7.09, 5.61, 25.2], [-9.67, 7.08, 25.37], [-8.11, 6.85, 25.07], [-7.1, 5.29, 26.78], [-7.35, 5.94, 48.89], [-7.25, 2.48, 48.76], [-8.05, 4.22, 47.99], [-8.04, 0.55, 47.96], [-9.73, 4.14, 46.77], [-1.43, 2.28, 46.87], [-1.32, 6.02, 46.72], [-4.84, 4.19, 46.51], [-8.59, 4.2, 44.82], [-8.56, 0.41, 44.79], [-7.28, 6.06, 44.78], [-7.36, 2.26, 44.68], [-4.94, 4.1, 42.98], [-9.73, 4.23, 42.86], [-1.22, 5.88, 42.85], [-6.14, 6.04, 42.82], [-7.27, 2.37, 41.13], [-3.7, 4.2, 41.07], [-8.58, 4.2, 40.91], [-7.27, 6.02, 40.86], [-1.26, 6.03, 39.17], [-6.11, 5.88, 39.13], [-4.84, 4.23, 39.12], [-0.05, 4.09, 39.01], [-7.38, 5.92, 37.33], [-7.28, 2.41, 37.21], [-8.55, 4.06, 37.2], [-8.59, 0.56, 37.16], [-9.71, 4.2, 35.47], [-1.26, 2.38, 35.42], [-1.25, 6.03, 35.26], [-4.83, 4.2, 35.2], [-8.59, 4.21, 33.51], [-8.55, 0.41, 33.48], [-7.29, 6.06, 33.47], [-7.38, 2.27, 33.35], [-4.92, 4.08, 31.67], [-0.03, 4.23, 31.65], [-1.22, 5.94, 31.55], [-6.04, 6.08, 31.6], [-7.38, 2.32, 29.88], [-3.53, 4.16, 29.88], [-8.54, 4.27, 29.83], [-7.24, 6.11, 29.69], [-0.56, 5.94, 28.46], [-6.1, 5.65, 28.0], [-4.67, 4.17, 27.92], [-9.31, 4.08, 27.74], [-2.47, 2.29, 48.89], [-2.36, 6.13, 48.76], [-3.16, 0.57, 47.99], [-3.16, 4.2, 47.96], [-4.85, 0.49, 46.77], [-6.32, 5.92, 46.87], [-6.21, 2.37, 46.72], [-9.73, 0.54, 46.51], [-3.7, 0.55, 44.82], [-3.68, 4.06, 44.79], [-2.4, 2.41, 44.78], [-2.48, 5.91, 44.68], [-0.05, 0.45, 42.98], [-4.84, 0.58, 42.86], [-6.11, 2.23, 42.85], [-1.26, 2.39, 42.82], [-2.39, 6.02, 41.13], [-8.59, 0.55, 41.07], [-3.7, 0.55, 40.91], [-2.39, 2.38, 40.86], [-6.14, 2.38, 39.17], [-1.22, 2.23, 39.13], [-9.73, 0.58, 39.12], [-4.94, 0.44, 39.01], [-2.5, 2.27, 37.33], [-2.4, 6.06, 37.21], [-3.66, 0.41, 37.2], [-3.7, 4.21, 37.16], [-4.83, 0.55, 35.47], [-6.15, 6.03, 35.42], [-6.14, 2.38, 35.26], [-9.72, 0.55, 35.2], [-3.7, 0.56, 33.51], [-3.67, 4.06, 33.48], [-2.4, 2.41, 33.47], [-2.49, 5.92, 33.35], [-0.02, 0.46, 31.67], [-4.73, 0.63, 31.46], [-6.11, 2.19, 31.53], [-1.3, 2.39, 31.43], [-2.35, 6.09, 29.8], [-8.48, 0.51, 28.93], [-3.76, 0.61, 29.31], [-2.27, 2.32, 29.37], [-5.75, 2.29, 28.37], [-1.22, 2.91, 27.64], [-0.28, 0.71, 27.32], [-5.17, 0.32, 27.45]], "relaxed_positions_A": [[-0.8, 0.76, 7.11], [-3.82, 2.74, 7.78], [-5.05, 1.63, 8.16], [-2.72, 3.28, 8.74], [-1.26, 2.75, 8.89], [-3.02, 4.59, 9.56], [-4.34, 1.02, 9.54], [-1.14, 6.36, 10.22], [-2.4, 5.53, 10.77], [-9.73, 0.05, 10.73], [-3.59, 6.47, 11.26], [-0.53, 0.91, 11.97], [-1.92, 4.55, 11.96], [-3.66, 2.74, 12.67], [0.0, 1.82, 13.19], [-2.44, 3.65, 13.19], [-1.22, 2.74, 13.72], [-2.97, 4.56, 14.42], [-4.36, 0.91, 14.42], [-1.22, 6.39, 15.11], [-2.44, 5.47, 15.64], [-4.89, 0.0, 15.64], [-3.66, 6.39, 16.16], [-0.53, 0.91, 16.86], [-1.92, 4.56, 16.86], [-3.66, 2.74, 17.55], [0.0, 1.82, 18.08], [-2.44, 3.65, 18.08], [-1.22, 2.74, 18.61], [-2.97, 4.56, 19.3], [-4.36, 0.91, 19.3], [-1.22, 6.39, 20.0], [-2.44, 5.47, 20.52], [-4.89, 0.0, 20.52], [-3.67, 6.37, 21.03], [-0.45, 0.99, 21.71], [-1.9, 4.54, 21.67], [-3.26, 2.41, 22.48], [-9.71, 1.77, 23.03], [-2.25, 3.59, 22.9], [-0.8, 3.09, 23.33], [-2.86, 4.46, 24.1], [-4.18, 0.9, 24.4], [-0.73, 5.68, 25.23], [-2.18, 4.96, 25.48], [-4.45, 7.02, 25.48], [-3.13, 6.21, 25.91], [-2.11, 3.62, 26.41], [-5.68, 0.76, 7.11], [-8.7, 2.74, 7.78], [-0.17, 1.63, 8.16], [-7.6, 3.28, 8.74], [-6.15, 2.75, 8.89], [-7.91, 4.59, 9.56], [-9.23, 1.02, 9.54], [-6.03, 6.36, 10.22], [-7.28, 5.53, 10.77], [-4.84, 0.05, 10.73], [-8.48, 6.47, 11.26], [-5.41, 0.91, 11.97], [-6.8, 4.55, 11.96], [-8.55, 2.74, 12.67], [-4.89, 1.82, 13.19], [-7.33, 3.65, 13.19], [-6.11, 2.74, 13.72], [-7.86, 4.56, 14.42], [-9.24, 0.91, 14.42], [-6.11, 6.39, 15.11], [-7.33, 5.47, 15.64], [0.0, 0.0, 15.64], [-8.55, 6.39, 16.16], [-5.41, 0.91, 16.86], [-6.8, 4.56, 16.86], [-8.55, 2.74, 17.55], [-4.89, 1.82, 18.08], [-7.33, 3.65, 18.08], [-6.11, 2.74, 18.61], [-7.86, 4.56, 19.3], [-9.24, 0.91, 19.3], [-6.11, 6.39, 20.0], [-7.33, 5.47, 20.52], [0.0, 0.0, 20.52], [-8.54, 6.39, 21.05], [-5.28, 0.84, 21.85], [-6.93, 4.45, 21.73], [-8.18, 2.27, 22.84], [-4.61, 1.71, 23.05], [-7.11, 3.49, 23.04], [-5.69, 2.85, 23.43], [-7.57, 4.39, 24.3], [-0.37, 0.84, 24.27], [-5.59, 6.1, 24.79], [-7.09, 5.63, 25.19], [-9.68, 7.08, 25.37], [-8.13, 6.85, 24.99], [-7.12, 5.36, 26.77], [-7.37, 5.95, 48.9], [-7.26, 2.48, 48.76], [-8.06, 4.22, 48.0], [-8.06, 0.56, 47.96], [-9.75, 4.14, 46.77], [-1.44, 2.28, 46.88], [-1.33, 6.02, 46.73], [-4.85, 4.2, 46.51], [-8.6, 4.2, 44.82], [-8.57, 0.42, 44.79], [-7.29, 6.07, 44.78], [-7.37, 2.26, 44.68], [-4.95, 4.1, 42.98], [-9.74, 4.23, 42.87], [-1.23, 5.88, 42.86], [-6.16, 6.04, 42.82], [-7.28, 2.38, 41.13], [-3.72, 4.21, 41.08], [-8.59, 4.2, 40.92], [-7.28, 6.03, 40.86], [-1.27, 6.04, 39.17], [-6.12, 5.88, 39.13], [-4.85, 4.23, 39.13], [-0.06, 4.1, 39.01], [-7.39, 5.92, 37.33], [-7.29, 2.41, 37.22], [-8.56, 4.06, 37.21], [-8.6, 0.56, 37.17], [-9.72, 4.2, 35.48], [-1.27, 2.38, 35.42], [-1.26, 6.03, 35.27], [-4.84, 4.2, 35.21], [-8.6, 4.21, 33.52], [-8.56, 0.41, 33.48], [-7.3, 6.06, 33.47], [-7.39, 2.27, 33.36], [-4.93, 4.09, 31.65], [-0.03, 4.23, 31.63], [-1.23, 5.93, 31.57], [-6.05, 6.07, 31.6], [-7.37, 2.34, 29.86], [-3.56, 4.16, 29.85], [-8.54, 4.28, 29.81], [-7.24, 6.11, 29.69], [-0.57, 6.0, 28.44], [-6.11, 5.67, 28.0], [-4.69, 4.19, 27.87], [-9.34, 4.11, 27.72], [-2.48, 2.3, 48.9], [-2.38, 6.13, 48.76], [-3.17, 0.57, 48.0], [-3.17, 4.21, 47.96], [-4.86, 0.49, 46.77], [-6.33, 5.93, 46.88], [-6.22, 2.37, 46.73], [-9.74, 0.55, 46.51], [-3.71, 0.55, 44.82], [-3.69, 4.06, 44.79], [-2.41, 2.42, 44.78], [-2.49, 5.91, 44.68], [-0.06, 0.45, 42.98], [-4.85, 0.59, 42.87], [-6.12, 2.23, 42.86], [-1.27, 2.39, 42.82], [-2.4, 6.02, 41.13], [-8.6, 0.56, 41.08], [-3.71, 0.56, 40.92], [-2.4, 2.38, 40.86], [-6.15, 2.39, 39.17], [-1.23, 2.23, 39.13], [-9.74, 0.59, 39.13], [-4.95, 0.45, 39.01], [-2.51, 2.27, 37.33], [-2.41, 6.06, 37.22], [-3.67, 0.41, 37.21], [-3.71, 4.21, 37.17], [-4.84, 0.55, 35.48], [-6.16, 6.03, 35.42], [-6.15, 2.38, 35.27], [-9.73, 0.55, 35.21], [-3.71, 0.56, 33.52], [-3.68, 4.06, 33.48], [-2.41, 2.41, 33.47], [-2.5, 5.92, 33.36], [-0.03, 0.45, 31.66], [-4.75, 0.62, 31.47], [-6.12, 2.19, 31.55], [-1.3, 2.38, 31.45], [-2.35, 6.09, 29.79], [-8.49, 0.53, 28.97], [-3.76, 0.6, 29.36], [-2.27, 2.32, 29.36], [-5.75, 2.31, 28.34], [-1.23, 2.93, 27.63], [-0.24, 0.71, 27.3], [-5.15, 0.35, 27.45]], "largest_force_eV_per_A": 0.035}, "notes_on_the_results": {"warnings": ["Alone, the slab of SiO₂ has states deep in its gap, as a face that isn't fully reconstructed does. Its bare levels, the dipole and the work may therefore be far from a real surface's, and so may the line-up where the crystals hardly bond.", "Alone, the slab of SiO₂ has rearranged, moving an atom of O by 2.1 Å. Its bare levels are that slab's, and the work is measured against it.", "The method joins the film to the table's slab again only where under 0.5 J/m² of work is left, so this joined cell is the search's own, and may not be the lowest. A lower one would have a higher work, and could have another line-up and dipole.", "The comparison with measurements had each search's own bare slabs and joined cell, so it doesn't test a work that is found this way."]}, "run_times": ["structure search with the learned potential PET-MAD and D3 (192 atoms): 705 s on 16 vCPUs (AMD EPYC).", "r²SCAN+rVV10 potentials and edges of a bulk crystal in our DFT code, 2 runs (6 to 12 atoms): 6 to 11 s each on 16 vCPUs (AMD EPYC).", "HSE06 band edges of a bulk crystal in our DFT code, 2 runs (6 to 12 atoms): 8 to 19 s each on 16 vCPUs (AMD EPYC).", "r²SCAN+rVV10 relaxation of a slab in our DFT code, 3 runs (96 to 192 atoms): 49 to 353 s each on 16 vCPUs (AMD EPYC).", "r²SCAN+rVV10 single point of a slab in our DFT code, 3 runs (96 to 192 atoms): 22 to 170 s each on 16 vCPUs (AMD EPYC).", "r²SCAN+rVV10 single point of the table's slab in our DFT code (96 atoms): 43 s on 16 vCPUs (Intel Xeon).", "HSE06 band edges of SiO₂, at listed points and over the zone, in our DFT code (6 atoms): 9 s on 16 vCPUs (AMD EPYC).", "HSE06 band edges of Cu₂SiS₃, at listed points and over the zone, in our DFT code (12 atoms): 22 s on 16 vCPUs (AMD EPYC)."]}